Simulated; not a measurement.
{"formula": "GdCmZr2O7", "space_group": "Imma", "property": "magnetic ordering temperature, exchange couplings and magnons", "method": {"name": "r²SCAN fit to collinear orders' energies, with a classical Monte Carlo", "program": "The DFT code and UppASD 6.0.2", "known_error": "Our tests had too few crystals with such spins to give its error."}, "notes": ["These values belong to the calculated collinear order, which may well not be the real one, and another order would have others.", "The couplings are from the energies of collinear orders, with the relaxed crystal held. 25 runs were made, in cells of up to 44 atoms. The k-meshes have 18 to 27 points.", "The Curie–Weiss temperature is much rougher than an ordering temperature, and can have the wrong sign where couplings compete.", "With the same couplings, quantum spins S would have mean-field and Curie–Weiss temperatures (S + 1)/S times as large as these classical ones.", "The model leaves out the spins' dipolar energy, which matters where they order at a few kelvin.", "The remaining notes are on the crystal's structure and ground state.", "Nearly all the compounds of Cm from which the hull is built are copies of like elements' compounds, so a missing competing phase is likelier than usual.", "The gap in r²SCAN is typically 20 to 30% too narrow, by our tests.", "With spin–orbit coupling a gap in r²SCAN is usually too narrow, so it needn't be nearer the real one than the gap without.", "r²SCAN can choose the wrong magnetic order, or give one to a crystal that really has none."], "caution": "Some of these results are doubtful; see the notes after them.", "structure": {"cell": {"a": 7.51, "b": 7.514, "c": 10.627}, "sites": [["Gd", "4a", 0, 0, 0], ["Cm", "4c", 0.25, 0.25, 0.25], ["Zr", "4b", 0, 0, 0.5], ["Zr", "4d", 0.25, 0.25, 0.75], ["O", "4e", 0, 0.25, 0.1207], ["O", "4e", 0, 0.25, 0.4135], ["O", "4e", 0, 0.25, 0.8361], ["O", "16j", 0.2121, 0.0392, 0.6244]], "relaxed_in": "r²SCAN", "starting_structure": "a guess, made by putting other elements into another crystal's structure, with its cell estimated from like compounds, by learned potentials and a fit to DFT's volumes"}, "values": {"neel_temperature_K": null}, "ground_state": {"method": "r²SCAN", "program": "dft", "energy_above_hull_meV_per_atom": 10, "magnetic_order": "antiferromagnetic"}, "notes_on_the_results": {"notes": ["Because of the f moments of Cm, none of the figures below is given as a value.", "They are fitted to E = −Σ J e·e over pairs of unit vectors, so a positive J favours parallel spins. There are 15 couplings, out to 7.5 Å, which take in those of longer bonds. Of the couplings, 3 are too small to tell from none, and taken as none. The fit misses the energies by 0.00 meV per spin, where those energies span 7.1 meV per spin. The spins are Gd 7.0 and Cm 7.0 μB, by the orders' net moments. Spin–orbit coupling is left out, and the functional describes the f moments of Cm badly, so what follows may be far from the truth.", "The chief couplings in meV, each with the first atom's number of such neighbours and how their spins lie: Cm–Cm −3.76 (2 at 3.75 Å, opposed), −0.01 (4 at 6.51 Å, opposed), −0.03 (4 at 7.51 Å, parallel), −0.02 (4 at 7.51 Å, parallel), −0.01 (4 at 7.51 Å, parallel); Gd–Gd −0.54 (2 at 3.76 Å, opposed), 0.00 (4 at 6.51 Å, opposed), −0.01 (8 at 7.51 Å, parallel); Gd–Cm −1.36 (4 at 3.76 Å, half opposed).", "All of one atom's couplings add up to: Gd +0.99, Cm +7.29 meV. In such a sum each counts as positive where it favours this order. In the model, parallel spins lie 7.0 meV per spin above this order, with the structure held.", "Cooled in UppASD, the model ends in a spiral or canted state, 0.10 meV per spin below this order. That gain is 4.6% of the cooled state's energy. In that state the Gd–Cm pairs at 3.76 Å that are opposed in this order have a mean cosine of 0.00, and the Gd–Cm pairs at 3.76 Å that are parallel in this order have a mean cosine of 0.00.", "In a classical Monte Carlo (UppASD) the cooled state orders at 2.2 K, against 29 K in mean field. That state isn't the collinear order that was calculated. The Curie–Weiss temperature is −38 K for these classical spins."]}, "run_times": {"this_property": ["r²SCAN single point, 21 runs (spin-polarised): from 35 s (22 atoms, 3×3×3 k-mesh) to 2.6 min (44 atoms, 18 k-points) on 16 vCPUs (Intel Xeon), summing to 26 min.", "r²SCAN single point, 4 runs (22 atoms, 3×3×3 k-mesh, spin-polarised): 51 s to 2.3 min each on 4 vCPUs (Intel Xeon), summing to 6.3 min.", "UppASD, classical Heisenberg Monte Carlo temperature scan with the model's ground state (4 spins and 40 couplings per cell, supercells of some thousands of spins): 20 s on 16 vCPUs (AMD EPYC).", "Together these used 7.4 vCPU-hours."]}}